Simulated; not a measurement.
{"property": "segregation of a dopant, solute or vacancy to a planar fault", "host": "AlP", "host_structure": "zinc-blende", "fault": "intrinsic stacking fault on (1 1 1)", "guest": "interstitial H, at a charge of +1", "series": ["Interstitials at the intrinsic stacking fault on (1 1 1) in zinc-blende AlP"], "definition": "A segregation energy is that of the cell with the guest at a site, less that with it at the reference, 11.0 Å from the fault's middle. A negative one means that the fault binds the guest. The cell has a uniform background of opposite charge, and no free carriers. The record is for this charge alone, which needn't be the stable one. The fault is polar: in r²SCAN an electron's potential energy steps by +0.067 eV across it, as the height rises towards the cation face. So a positive guest lies 0.067 eV higher anywhere below the fault, until free carriers screen the step. Its energies are shifted to count from the crystal on the other side, with the repeated cell's own field taken out. Every method takes r²SCAN's step, so they agree more than they otherwise would.", "method": "r²SCAN, with plane waves and PAW, in a fixed periodic cell of 192 sites, in which the faults lie 25 Å apart and the guest 13.4 Å from its images. The learned potential PET-MAD, which knows no charge, relaxed 31 starts, in the empty spheres and bonds near the fault and far from it. r²SCAN relaxed every atom from 16 starts, among them the potential's lowest forms, shaken and without symmetry. The plane waves faded out smoothly about a cutoff of 510 eV, with Gaussian smearing of 0.01 eV, and energies are taken to zero width. The k-mesh was 2×2×1, shifted off Γ. The DFT code's search for lower electronic states ran on each final structure, and included magnetic ones. HSE06 and PBEsol repeated the main sites as single points on r²SCAN's structures, at 480 and 480 eV. The structures were scaled by 0.998 for PBEsol, which brings the pure host to that functional's own volume. There is no spin–orbit coupling, and no vibration or temperature. Neighbours are listed out to 2.89 Å, or to 1.22 times the nearest one's distance if that is more.", "known_errors": "No segregation energy has been checked against a measurement. Wider or longer cells moved ten guests' energies by 0.003 eV (3%) on average, and at most by 0.019. A search with about three times the starts, and harder shakes, changed one of 32 cases drawn at random by over 0.01 eV: an interstitial H, by 0.08. None of those guests had a lone pair.", "doubts": ["Some of these results are doubtful; see the notes after them."], "segregation_energy_on_the_lowest_site_found_in_the_fault's_own_layers_eV": {"r2SCAN": -0.061, "HSE06": -0.073, "PBEsol": -0.072}, "agreement": "The methods agree on the sign. They span 0.012, or 17% of their mean size.", "lowest_site_near_the_fault": {"height_ang": 4.82, "segregation_energy_eV": {"r2SCAN": -0.071, "HSE06": -0.088, "PBEsol": -0.089}}, "sites": [{"height_ang": -0.19, "segregation_energy_eV": {"r2SCAN": 0.064}, "r2SCAN": {"neighbours_ang": "1 P at 1.427, 1 Al at 1.878", "bader_charge_e": -0.63, "gap_on_a_mesh_that_misses_the_band_edges_eV": 2.02}}, {"height_ang": -1.48, "segregation_energy_eV": {"r2SCAN": 0.05}, "r2SCAN": {"neighbours_ang": "1 P at 1.427, 1 Al at 1.867", "bader_charge_e": -0.63, "gap_on_a_mesh_that_misses_the_band_edges_eV": 2.02}}, {"height_ang": 1.66, "segregation_energy_eV": {"r2SCAN": -0.061, "HSE06": -0.073, "PBEsol": -0.072}, "r2SCAN": {"neighbours_ang": "1 P at 1.426, 1 Al at 1.969", "bader_charge_e": -0.6, "gap_on_a_mesh_that_misses_the_band_edges_eV": 2.21}}, {"height_ang": 3.01, "segregation_energy_eV": {"r2SCAN": 0.041}, "r2SCAN": {"neighbours_ang": "1 P at 1.426, 1 Al at 1.874", "bader_charge_e": -0.63, "gap_on_a_mesh_that_misses_the_band_edges_eV": 2.04}}, {"height_ang": -3.3, "segregation_energy_eV": {"r2SCAN": 0.063}, "r2SCAN": {"neighbours_ang": "1 P at 1.429, 1 Al at 1.872", "bader_charge_e": -0.63, "gap_on_a_mesh_that_misses_the_band_edges_eV": 1.95}}, {"height_ang": -4.64, "segregation_energy_eV": {"r2SCAN": 0.081}, "r2SCAN": {"neighbours_ang": "1 P at 1.426, 1 Al at 1.866", "bader_charge_e": -0.64, "gap_on_a_mesh_that_misses_the_band_edges_eV": 1.95}}, {"height_ang": 4.82, "segregation_energy_eV": {"r2SCAN": -0.071, "HSE06": -0.088, "PBEsol": -0.089}, "r2SCAN": {"neighbours_ang": "1 P at 1.424, 1 Al at 1.983", "bader_charge_e": -0.6, "gap_on_a_mesh_that_misses_the_band_edges_eV": 2.21}}, {"height_ang": 9.4, "segregation_energy_eV": {"r2SCAN": 0.01}, "r2SCAN": {"neighbours_ang": "1 P at 1.427, 1 Al at 1.867", "bader_charge_e": -0.63, "gap_on_a_mesh_that_misses_the_band_edges_eV": 1.91}}, {"height_ang": -10.96, "role": "the reference", "stands_at_eV": 0.066, "r2SCAN": {"neighbours_ang": "1 P at 1.427, 1 Al at 1.870", "bader_charge_e": -0.63, "gap_on_a_mesh_that_misses_the_band_edges_eV": 1.9}}, {"height_ang": 12.56, "segregation_energy_eV": {"r2SCAN": 0.011}, "r2SCAN": {"neighbours_ang": "1 P at 1.427, 1 Al at 1.867", "bader_charge_e": -0.63, "gap_on_a_mesh_that_misses_the_band_edges_eV": 1.88}}], "clean_fault_r2SCAN": {"energy_mJ_per_m2": 22.4, "expansion_along_the_normal_ang": 0.019, "volume_for_each_site_ang3": 20.57}, "perfect_crystal_r2SCAN": {"space_group": "F-43m (216)", "unstrained_cell_to_which_the_indices_refer": {"a_ang": 5.478, "b_ang": 5.478, "c_ang": 5.478, "alpha": 90.0, "beta": 90.0, "gamma": 90.0}, "bulk_modulus_at_fixed_shape_and_sites_GPa": 90, "unstrained_gap_eV": 1.92}, "structures_r2SCAN": {"about": "The atoms are those nearest the guest, in Å from it, with z along the fault's normal.", "cell_ang": [[11.621, -6.709, 0.0], [0.0, 13.419, 0.0], [0.0, 0.0, 25.322]], "at_a_height_of_1.66_ang": ["H 0.000 0.000 0.000", "P 0.000 0.000 1.426", "Al 0.000 0.000 -1.969", "Al -2.015 -1.164 1.969", "Al 0.000 2.327 1.969", "Al 2.016 -1.164 1.968", "P -1.999 -1.154 -2.101", "P 0.000 2.308 -2.101", "P 1.999 -1.154 -2.101", "P -1.943 3.358 1.114", "P 1.944 3.358 1.114", "P 3.880 0.004 1.113", "P -1.936 -3.363 1.113", "P 1.937 -3.363 1.113", "P -3.880 0.004 1.114", "Al 1.967 3.364 -1.263", "Al -3.897 0.021 -1.263", "Al -1.967 3.364 -1.263", "Al 3.897 0.021 -1.263", "Al -1.930 -3.386 -1.263", "Al 1.930 -3.386 -1.263"], "at_the_reference": ["H 0.000 0.000 0.000", "P 0.003 -0.002 1.427", "Al 0.004 -0.003 -1.870", "Al 0.004 2.336 1.931", "Al -2.021 -1.172 1.932", "Al 2.029 -1.172 1.931", "P -1.982 1.144 -2.147", "P 1.991 1.144 -2.146", "P 0.004 -2.296 -2.147", "P -3.874 0.001 1.059", "P -1.938 3.354 1.059", "P 1.946 3.354 1.059", "P -1.932 -3.363 1.059", "P 3.882 0.001 1.059", "P 1.940 -3.363 1.059", "Al -3.889 -0.027 -1.314", "Al -1.921 3.381 -1.314", "Al 1.929 3.381 -1.314", "Al -1.964 -3.362 -1.314", "Al 3.897 -0.027 -1.314", "Al 1.972 -3.362 -1.314"]}, "notes_on_the_results": {"doubts": ["A site over 4 Å from the fault lies 0.07 eV below the reference. It may be a real trap, or a form that the search missed in the perfect crystal, which would make the binding too strong."]}, "run_times": ["r²SCAN relaxation of the perfect crystal, in the DFT code (2 atoms): 7 s on 8 vCPUs (AMD EPYC).", "r²SCAN relaxation of a fault, with single points of it and of the perfect crystal, in the DFT code, 2 runs (16 to 28 atoms): 45 to 82 s each on 16 vCPUs (Intel Xeon).", "a search of a guest's sites and forms on the learned potential PET-MAD (192 atoms): 250 s on 16 vCPUs (Intel Xeon).", "r²SCAN runs of the wide cell without a guest, in the DFT code, 2 runs (192 atoms): 21 to 68 s each on 16 vCPUs (AMD EPYC, Intel Xeon).", "r²SCAN relaxation and single point of a guest at one site, in the DFT code, 16 runs (193 atoms): 246 to 509 s each on 16 vCPUs (AMD EPYC, Intel Xeon).", "HSE06 single points on r²SCAN's structures, in the DFT code (193 atoms): 1,367 s on 32 vCPUs (Intel Xeon).", "PBEsol search for the perfect crystal's volume, in the DFT code (2 atoms): 6 s on 8 vCPUs (Intel Xeon).", "PBEsol single points on r²SCAN's structures, in the DFT code, 3 runs (193 atoms): 88 to 157 s each on 16 vCPUs (AMD EPYC, Intel Xeon)."]}